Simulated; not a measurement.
{"film": "amorphous In–Ga–Zn oxide (In:Ga:Zn = 3:1:2)", "defect": "one added O", "series": "Added O atoms in amorphous In–Ga–Zn oxide (In:Ga:Zn = 3:1:2), from site to site", "method": "Plane-wave PAW DFT in our DFT code, at the one k-point (¼, ¼, ¼) and at the film's own fixed lattice. r²SCAN found the structures, with the middle of a smooth cutoff at 330 eV in the searches and then at 540 eV. HSE06, DD-PBE0 and HISS are single points at those structures, at 510 eV. DD-PBE0 has 1/ε∞ = 0.26 of exact exchange, by the film's calculated ε∞, and HISS is a double range-separated hybrid. An even number of electrons was relaxed without spin, and then tested for a lower magnetic state in r²SCAN, but in the hybrids only at a peroxide's saddles with a narrow gap. \"HSE06, relaxed\" is no single point, but has each structure converged again in HSE06. At each charge DFT relaxed starting structures about the site. Where a first round of those gave a form of the wanted sort, with an even number of electrons, a learned potential proposed more. The lowest form of that sort was taken, which needn't be the lowest in the cell. Where hops were searched, it then settled, step by step, into any lower minimum that it reaches with its charge kept, either over less than 0.2 eV or, if that minimum is no hop away, by a way no higher than its lowest hop. The film wasn't annealed about it. At −2 the added O is an oxide ion like the rest, and is taken to be the one that is left over when all O are matched to the perfect film's sites by the least movement. At 0 two O are bonded, as a peroxide. The first starts lay within about 3.5 Å of the chosen O, and were followed wherever they relaxed to. The charge −1, which has one hole within 4.2 Å of the added O, was searched from their forms. A single hole counts as trapped if two atoms have at least 0.45 of its spin in r²SCAN, by Hirshfeld's moments. r²SCAN tends to spread a hole, and to distort the film too little about it. It may find none where a hybrid would, and the hybrids' single points may bind one too weakly. That, or a missed form, would make the correlation energy U too low. So a hole was also relaxed in HSE06 directly, with the metals pushed back from one O near the defect, and the spin set there. It began from r²SCAN's lowest minimum, or from the form with no hole, and r²SCAN's starts may include its result. In \"HSE06, relaxed\", levels and comparisons between sites take the lower of the two forms, unless that hole went over 4.2 Å away. Where it's over 0.1 eV the lower, those comparisons leave out the other methods' values that involve this charge, as a film's means always do. They leave out those values in every method where HSE06's hole didn't stay at the defect, and r²SCAN's lies over 0.2 eV above one that spread or went elsewhere. A hop moves the defect by over 1.5 Å, or changes which anions are bonded to each other. It keeps its charge all the way, and in r²SCAN has a barrier back of at least 0.15 eV. Ways on which the charge leaves for a band weren't aimed at, and don't count. An oxide ion often moves by pushing on the next, so any O within 3 Å of it may make that move. But where the spare's own place moves no more than 1.5 Å, it's called a rearrangement, and isn't ranked among the ion's hops. A peroxide's paths were searched without spin, so a lower one on which its two holes part would be missed. A hop's barrier is r²SCAN's highest saddle over the start, with no zero-point energy or correction for images. Where it has several, those within 0.1 eV of that one were tested too, and some lower ones, as where its prefactor is large. So was every saddle at which a peroxide's bond is over 1.6 Å long, or shared with a third O, as the hybrids raise those. Its rate adds the waiting time over any of them that lengthens the wait by a quarter or more in some method. An untested one may still be the slowest. A rate is along that one way, and counts no time in any minimum but the start. A hop's end may fall further. A single hop may be undone, so these aren't the activation energies of diffusion. Climbing-image nudged elastic bands (NEBs) ran towards the likeliest neighbouring minima. A saddle was sought at each hump, and any that converged was relaxed down both sides, until saddles, or NEBs with no hump, joined the two ends, or a few rounds had run. The lowest hops found are given, with each sort of end in turn. Rates are from harmonic transition-state theory with quantum modes and no thermal expansion, times Skodje and Truhlar's tunnelling factor for a parabolic barrier. A prefactor is one saddle's rate divided by exp(−barrier/kT), so it includes the zero-point energy, which the barrier leaves out. Every method's rate has r²SCAN's prefactor, in which any other mode within 15 cm⁻¹ of zero counts as 15. The modes are the whole cell's, at the lower cutoff. Structures and charges are r²SCAN's. A way that was still unjoined after a few rounds of NEBs was dropped, unless those put it under every joined hop, in which case more were run. In, Ga and Zn count as bonded to O, F or N within 2.65, 2.35 and 2.5 Å, and to Cl within 0.35 more. Two anions are bonded within 2.1 Å, or 2.3 with Cl. A metal's count of O leaves out an added O₂. Its bond to O is broken or made if it passes that length by 0.15 Å on both sides.", "film's_making": "The film is modelled by 7 cubic, periodic and stoichiometric cells of 168 atoms, with no surface and no hydrogen of their own. A learned potential cooled each from a melt, at 10 K/ps from 1,900 to 700 K, at no pressure. 1 more of this film's cells was dropped for beginning to crystallise. r²SCAN relaxed the cells to zero pressure, though a cube keeps a shear stress of about 1 GPa, and aged them: it put a vacancy (neutral, and +2) or a proton at each O, or a hydride beside each metal atom, relaxed, undid that and relaxed again, and kept any form that was over 0.04 eV lower with no O–O or metal–metal bond. A wider search can still find lower ones. A sputtered or ALD film isn't made so, and its structure may differ.", "known_errors": "At 14 sites of seven such defects in two compositions, r²SCAN's search was repeated with about twice the starts and paths. Two, of F and Cl in an O's place, found lower starts and hadn't ended. Of the others' 14 lowest barriers, eight stayed within 0.05 eV, and six fell, by 3 to 23%, so a lower hop is often missed. Converged again in cells four times as large, in r²SCAN at the lower cutoff, 13 barriers moved by 0.06 eV (root mean square; 4% of their mean), and one of them by about 20%. Another, which moves 26 atoms, didn't converge there. At the same structures, 94 r²SCAN barriers, none of them O₂'s, differed in VASP by 0.05 eV (root mean square; 4% of their mean), and the oxide ion's by 9%. Against the RPA at the same structures, 131 barriers of F, Cl, N₂ and the oxide ion differed by 8% in r²SCAN, 4% in HSE06, 5% in DD-PBE0 and 14% in HISS (root mean squares, over their mean of 1.3 eV). But 31 of a peroxide were on average 5% under the RPA's in r²SCAN, and 28% over it in HSE06, 33% in DD-PBE0 and 55% in HISS. These defects' prefactors weren't tested, and nor was the harmonic approximation.", "lab_check": "We know of no measured barrier or rate that is surely this defect's, so these values are unchecked.", "cell": {"atoms": "In36 Ga12 Zn24 O96", "side_Å": 13.01, "film's_density_g/cm³": 6.19}, "site": "cell 5, site 86, an O that was chosen at random, apart from its cell's others", "charges": [{"charge": "−2", "start": {"it_is": "an oxide ion", "its_anions": [{"atom": "O", "its_metals_(and_how_many_O_each_has)": "Ga at 1.83 Å (5 O), Zn at 1.93 Å (4 O), In at 2.10 Å (6 O)", "Bader_charge_e": -1.3}]}, "other_charges'_lowest_forms,_with_electrons_at_the_conduction_edge": {"0": {"away_Å": 2.0, "over_this_start,_with_that_move_but_no_barrier_eV": {"r²SCAN": 1.18, "HSE06": 1.28, "DD-PBE0": 1.97, "HISS": 2.01, "HSE06, relaxed": 1.36}}, "−1": {"away_Å": 0.1, "over_this_start,_with_that_move_but_no_barrier_eV": {"r²SCAN": 0.84, "HSE06": 1.07, "DD-PBE0": 1.4, "HISS": 1.36, "HSE06, relaxed": 1.1}}}, "search": "22 relaxations at neighbouring places, 14 NEBs and 14 saddles, some of which may be the same", "hops": [{"hop": "the spare oxide ion moves on", "the_spare's_place_moves,_whichever_O_takes_it,_by_Å": 4.52, "saddles_on_the_way": 1, "film's_change": {"furthest_move": "O by 2.57 Å", "move_over_0.5_Å": "7 O and 2 In", "bonds_broken": "4 In–O, 1 Ga–O and 2 Zn–O", "bonds_made": "1 In–O, 2 Ga–O and 3 Zn–O"}, "saddle": {"its_unstable_mode_moves_most": "O", "moving_O's_metals": "Zn at 1.90 Å (4 O), Ga at 1.99 Å (5 O), In at 2.06 Å (6 O)", "atoms_within_3.5_Å_of_the_moving_O_xyz": "O 0.00 0.00 0.00; Zn -0.35 -1.74 0.69; Ga 1.55 1.23 0.23; In -1.25 0.96 -1.33; Zn 1.72 -1.23 -1.47; O 0.33 2.49 -0.62; O 2.75 -0.21 0.00; O 1.45 1.37 2.06; O 1.27 -2.62 -0.20; Zn -2.42 0.44 1.76; O -3.04 0.37 -0.03; O -1.84 -0.60 -2.59; O 0.58 -2.18 2.44; O -1.86 -2.79 0.36; O 0.95 -0.71 -3.19", "imaginary_wavenumber_cm⁻¹": 77}, "end": {"it_is": "an oxide ion", "its_anions": [{"atom": "O", "its_metals_(and_how_many_O_each_has)": "Ga at 1.90 Å (5 O), Ga at 1.90 Å (5 O), Zn at 2.02 Å (5 O), In at 2.34 Å (6 O)", "Bader_charge_e": -1.32}]}, "end_over_the_start_eV": {"r²SCAN": 0.72, "HSE06": 0.61, "DD-PBE0": 0.61, "HISS": 0.63, "HSE06, relaxed": 0.61}, "barrier_eV": {"r²SCAN": 1.06, "HSE06": 1.0, "DD-PBE0": 1.01, "HISS": 1.07, "HSE06, relaxed": 1.01}, "barrier's_range_across_methods": {"eV": 0.07, "percent_of_their_mean": 7}, "zero-point_change_eV": -0.01, "rates": {"100 °C": {"prefactor_THz": 12.0, "log10_of_the_rate_per_second": {"r²SCAN": -1.3, "HSE06": -0.4, "DD-PBE0": -0.5, "HISS": -1.3, "HSE06, relaxed": -0.5}, "range_in_decades": 0.9}, "250 °C": {"prefactor_THz": 12.0, "log10_of_the_rate_per_second": {"r²SCAN": 2.8, "HSE06": 3.4, "DD-PBE0": 3.4, "HISS": 2.8, "HSE06, relaxed": 3.4}, "range_in_decades": 0.7}, "400 °C": {"prefactor_THz": 12.0, "log10_of_the_rate_per_second": {"r²SCAN": 5.1, "HSE06": 5.6, "DD-PBE0": 5.5, "HISS": 5.1, "HSE06, relaxed": 5.5}, "range_in_decades": 0.5}}}, {"hop": "the spare oxide ion moves on", "the_spare's_place_moves,_whichever_O_takes_it,_by_Å": 1.64, "saddles_on_the_way": 1, "film's_change": {"furthest_move": "O by 1.64 Å", "move_over_0.5_Å": "3 O and 1 Ga", "bonds_broken": "2 In–O, 2 Ga–O and 1 Zn–O", "bonds_made": "2 In–O, 1 Ga–O and 1 Zn–O"}, "saddle": {"its_unstable_mode_moves_most": "O", "moving_O's_metals": "Zn at 2.11 Å (5 O), In at 2.19 Å (6 O), In at 2.36 Å (6 O), In at 2.60 Å (6 O)", "atoms_within_3.5_Å_of_the_moving_O_xyz": "O 0.00 0.00 0.00; Zn 0.57 -1.85 0.85; In -1.90 0.25 1.05; In 1.94 -0.38 -1.28; In -0.97 0.98 -2.21; O -0.14 -2.51 -0.85; O -2.06 1.62 -0.58; O 2.01 1.70 -0.56; In -0.07 2.74 0.12; O -0.57 1.83 2.00; Ga 0.84 0.83 2.76; O 2.46 -1.76 0.16; O -2.76 -1.41 0.06; Ga -1.85 -2.05 -1.45; O 0.98 0.53 -2.94; O 1.67 -0.80 2.55; O -1.77 -0.84 -2.84", "imaginary_wavenumber_cm⁻¹": 66}, "end": {"it_is": "an oxide ion", "its_anions": [{"atom": "O", "its_metals_(and_how_many_O_each_has)": "In at 2.18 Å (6 O), In at 2.22 Å (6 O), In at 2.27 Å (6 O), In at 2.52 Å (6 O)", "Bader_charge_e": -1.29}]}, "end_over_the_start_eV": {"r²SCAN": 0.91, "HSE06": 0.86, "DD-PBE0": 0.86, "HISS": 0.86, "HSE06, relaxed": 0.86}, "barrier_eV": {"r²SCAN": 1.1, "HSE06": 1.05, "DD-PBE0": 1.05, "HISS": 1.06, "HSE06, relaxed": 1.05}, "barrier's_range_across_methods": {"eV": 0.05, "percent_of_their_mean": 5}, "zero-point_change_eV": -0.02, "rates": {"100 °C": {"prefactor_THz": 54.0, "log10_of_the_rate_per_second": {"r²SCAN": -1.1, "HSE06": -0.4, "DD-PBE0": -0.4, "HISS": -0.6, "HSE06, relaxed": -0.4}, "range_in_decades": 0.7}, "250 °C": {"prefactor_THz": 54.0, "log10_of_the_rate_per_second": {"r²SCAN": 3.1, "HSE06": 3.6, "DD-PBE0": 3.6, "HISS": 3.5, "HSE06, relaxed": 3.7}, "range_in_decades": 0.5}, "400 °C": {"prefactor_THz": 55.0, "log10_of_the_rate_per_second": {"r²SCAN": 5.5, "HSE06": 5.9, "DD-PBE0": 5.9, "HISS": 5.8, "HSE06, relaxed": 5.9}, "range_in_decades": 0.4}}}], "barriers_of_the_other_hops_that_were_found,_in_r²SCAN_at_the_lower_cutoff_eV": [1.3, 1.44, 1.77], "notes": ["In r²SCAN, another charge's lowest form lies under the top of every hop that was found, so it may sooner change its charge. Doing so in place may take more."]}, {"charge": "0", "start": {"it_is": "a peroxide ion", "bonds": ["O–O at 1.512 Å"], "its_anions": [{"atom": "O", "its_metals_(and_how_many_O_each_has)": "Ga at 1.95 Å (5 O), Zn at 2.38 Å (5 O)", "Bader_charge_e": -0.74}, {"atom": "O", "its_metals_(and_how_many_O_each_has)": "Zn at 1.98 Å (5 O), In at 2.40 Å (6 O), In at 2.50 Å (6 O)", "Bader_charge_e": -0.74}]}, "other_charges'_lowest_forms,_with_electrons_at_the_conduction_edge": {"−1": {"away_Å": 2.1, "over_this_start,_with_that_move_but_no_barrier_eV": {"r²SCAN": -0.34, "HSE06": -0.21, "DD-PBE0": -0.57, "HISS": -0.65, "HSE06, relaxed": -0.26}}, "−2": {"away_Å": 2.0, "over_this_start,_with_that_move_but_no_barrier_eV": {"r²SCAN": -1.18, "HSE06": -1.28, "DD-PBE0": -1.97, "HISS": -2.01, "HSE06, relaxed": -1.36}}}, "search": "36 relaxations at neighbouring places, 14 NEBs and 17 saddles, some of which may be the same", "hops": [{"hop": "the O–O bond passes to another pair of O", "saddles_on_the_way": 1, "film's_change": {"furthest_move": "O by 1.23 Å", "move_over_0.5_Å": "3 O", "bonds_broken": "1 In–O and 1 Zn–O", "bonds_made": "1 Zn–O"}, "saddle": {"its_unstable_mode_moves_most": "O", "bonds": ["O–O at 1.832 Å"], "its_anions": [{"atom": "O", "its_metals_(and_how_many_O_each_has)": "Ga at 1.90 Å (4 O), In at 2.17 Å (6 O), In at 2.43 Å (6 O)", "Bader_charge_e": -0.98}, {"atom": "O", "its_metals_(and_how_many_O_each_has)": "Zn at 2.04 Å (5 O), In at 2.16 Å (6 O)", "Bader_charge_e": -0.68}], "moving_O's_metals": "Zn at 2.04 Å (5 O), In at 2.16 Å (6 O)", "atoms_within_3.5_Å_of_the_moving_O_xyz": "O 0.00 0.00 0.00; O 0.03 1.42 1.15; Zn 0.82 -1.82 0.40; O -0.01 -1.57 -1.44; In -2.05 0.30 0.61; O -1.85 1.68 -1.08; O 1.94 1.64 -1.16; Ga 1.46 0.84 2.24; In 0.04 2.86 -0.47; In 1.99 -0.48 -2.07; O 1.98 -0.88 2.04; O -2.75 -1.30 -0.52; O -1.76 -0.44 2.52; O 2.57 -1.71 -0.50; Ga -1.84 -1.74 -2.08; In -1.01 1.30 -2.94", "imaginary_wavenumber_cm⁻¹": 284}, "end": {"it_is": "a peroxide ion", "bonds": ["O–O at 1.513 Å"], "its_anions": [{"atom": "O", "its_metals_(and_how_many_O_each_has)": "Ga at 1.92 Å (4 O), In at 2.25 Å (6 O), In at 2.64 Å (6 O)", "Bader_charge_e": -0.77}, {"atom": "O", "its_metals_(and_how_many_O_each_has)": "Zn at 2.06 Å (5 O), In at 2.16 Å (6 O)", "Bader_charge_e": -0.68}]}, "end_over_the_start_eV": {"r²SCAN": 0.9, "HSE06": 1.02, "DD-PBE0": 1.03, "HISS": 1.18}, "barrier_eV": {"r²SCAN": 1.28, "HSE06": 1.7, "DD-PBE0": 1.74, "HISS": 2.11, "HSE06, relaxed": 1.7}, "barrier's_range_across_methods": {"eV": 0.83, "percent_of_their_mean": 49}, "zero-point_change_eV": -0.06, "rates": {"100 °C": {"prefactor_THz": 44.0, "log10_of_the_rate_per_second": {"r²SCAN": -3.6, "HSE06": -9.3, "DD-PBE0": -9.9, "HISS": -14.8, "HSE06, relaxed": -9.3}, "range_in_decades": 11.2}, "250 °C": {"prefactor_THz": 34.0, "log10_of_the_rate_per_second": {"r²SCAN": 1.2, "HSE06": -2.9, "DD-PBE0": -3.2, "HISS": -6.8, "HSE06, relaxed": -2.8}, "range_in_decades": 8.0}, "400 °C": {"prefactor_THz": 31.0, "log10_of_the_rate_per_second": {"r²SCAN": 3.9, "HSE06": 0.7, "DD-PBE0": 0.5, "HISS": -2.3, "HSE06, relaxed": 0.8}, "range_in_decades": 6.2}}, "notes": ["At the end, relaxing in HSE06 led to another structure, with a move of 0.6 Å, so that has no value."]}], "barriers_of_the_other_hops_that_were_found,_in_r²SCAN_at_the_lower_cutoff_eV": [1.46, 1.53, 1.59, 1.59, 1.84, 2.29], "notes": ["In r²SCAN, HSE06, DD-PBE0, HISS and relaxed HSE06, another charge's lowest form lies under the top of every hop that was found, so it may sooner change its charge in a film that has free electrons. Doing so in place may take more."]}], "note_on_the_runs": "A run of rough relaxations has up to four, with the time of all and the steps of the longest.", "run_times": ["rough r²SCAN relaxations of a search, in our DFT code, 15 runs (169 atoms): 356 to 1,309 s each on 4 vCPUs (AMD EPYC, AMD EPYC 9755, Intel Xeon).", "rough r²SCAN bands, with their saddles and descents, in our DFT code, 28 runs (169 atoms): 177 to 4,700 s each on 4 vCPUs (AMD EPYC, AMD EPYC 9755, Intel Xeon).", "r²SCAN saddle search and single point, in our DFT code, 3 runs (169 atoms): 256 to 559 s each on 8 vCPUs (AMD EPYC 9755, Intel Xeon).", "single points in HSE06, DD-PBE0, HISS, with the search for lower states, in our DFT code, 6 runs (169 atoms): 45 to 73 s each on one H100.", "HSE06 saddle search and single point, in our DFT code, 3 runs (169 atoms): 32 to 41 s each on one H100.", "r²SCAN relaxation and single point, in our DFT code, 3 runs (169 atoms): 245 to 320 s each on 8 vCPUs (AMD EPYC, AMD EPYC 9755).", "HSE06 relaxation and single point, in our DFT code, 3 runs (169 atoms): 22 to 30 s each on one H100.", "the whole cell's rough r²SCAN force constants, by finite differences, in our DFT code, 5 runs (169 atoms): 181 to 204 s each on one H100."]}